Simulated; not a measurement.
{"reaction": "Co(iPr-amd)2 + BH3 → CoH(iPr-amd) + BH2N(C(CH3)(NCH(CH3)2))(CH(CH3)2)", "what": "Exchange of ligands in the gas: iPr-amd on Co changes places with H on the B of BH3.", "abbreviations": {"iPr-amd": "N,N'-diisopropylacetamidinate, C8H17N2"}, "about": "One reaction of two uncharged molecules in the gas. The first is a precursor for atomic layer or chemical vapour deposition, a fragment of one or the product of its earlier exchanges, and the other a co-reactant, etchant, by-product or radical that it may meet. Such reactions run where doses overlap, and are only analogues of those on a surface. The reaction was listed by rule, so the same pair may react faster in another way, and its molecules may never have been made. Each is taken as a monomer, though some, such as BH3 and many of Al's, dimerise. Formulas show which atoms are joined, and no multiple bonds.", "method": {"program": "PySCF 2.15.1, in Gaussian basis sets with density fitting. Elements beyond Kr have scalar-relativistic core potentials, and lighter ones no relativity.", "search": "The learned potential OrbMol-v2 searched each molecule's shapes, conformers and spins. It sought the path from random guesses with the bonds half made, and by drawing the free molecules together, and followed each saddle down on both sides. Isomers of one complex are taken to interconvert freely.", "structures": "The lowest few forms of each molecule and the lowest path's saddles were relaxed in ωB97X-D3(BJ), in def2-TZVP with def2-SVP on C and H. So were that path's intermediates, and the reactants' complex and the deepest one where the potential binds them by over 34 kJ/mol, in one whole spin. That functional also gave the harmonic vibrations (by finite differences), the dipoles, the Mayer bond orders and the Hirshfeld charges, whose free atoms are spherical, spin-restricted Hartree–Fock ones.", "energies": "Single points on those structures in def2-TZVPD, with no counterpoise correction. ωB97M-V is the main method, and each molecule has the spin that is lowest in it. Open shells are unrestricted, and so is a singlet saddle, pair's complex or molecule with a partly filled d shell, where ωB97X-D3(BJ) finds that lower. Those states were tested for stability only in that functional, from which the others start. The d⁰ molecules of Cr, Ru and Os were tested too, unless a doubt says otherwise, but are taken as open shells only where all four functionals prefer that by 8 kJ/mol or more, since exact exchange favours it. Other singlet molecules are restricted and untested. r²SCAN has no exact exchange, and usually puts barriers too low. Spin–orbit coupling is left out, but for the levels of free O, OH and halogen atoms, which are from separate first-order PBE0 runs in our DFT code.", "thermal_terms": "Ideal gases at 1 bar, of rigid rotors with unscaled harmonic vibrations, each in one conformer. The entropy of modes under about 100 cm⁻¹ is damped by Grimme's formula. All the methods share these terms."}, "known_errors": ["Against measurements on small molecules, ωB97M-V missed three of our five marks. Its reaction enthalpies are off by 7 kJ/mol on average (8%) in 27 cases with no transition metal, which passed, and by 20 (24%) in 14 with one, which missed. Its 16 rates of abstraction are off threefold on average, which passed. Its 12 other rates are off twentyfold, and their changes between like cases by 106%, which missed. The worst are its only two of transition metals: Ti(NMe2)4 with NH3 is ten million times too slow, for no known reason, and Fe(CO)4 with H2, which changes spin, 20,000 times too fast. Its 20 activation energies are off by 7 kJ/mol (42%), which missed. In that order CCSD(T), which lacks that Ti case, is off by 6%, 16%, elevenfold, eightfold and 21%. Four more cases have no calculated rate. Nearly all the rates are of silanes and germanes, and none is of Mo, W, Ru, Rh or Ir, nor of an exchange between centres, a silylation, an addition to an oxo or a transfer of O.", "In 47 random cases with a rate, most of them small, a separate search from other random starts gave one over ten times higher in 1 (2%), by 300,000 times, and over ten times lower in 2.", "DFT refines only the potential's lowest saddle for a stage, unless that fails. "], "molecules": {"Co(iPr-amd)2": {"spin": "quartet", "reacting_bonds": ["Co–N 2.03 Å, order 0.55; summed over that group's 2 donor atoms, 1.08"], "charges_e": ["Co +0.34"], "dipole_D": 0.41, "symmetry_number": 1}, "BH3": {"spin": "singlet", "reacting_bonds": ["B–H 1.20 Å, order 0.98"], "charges_e": ["B +0.18"], "dipole_D": 0.0, "symmetry_number": 6}, "CoH(iPr-amd)": {"spin": "quartet", "reacting_bonds": ["Co–H 1.60 Å, order 0.97"], "charges_e": ["Co +0.33"], "dipole_D": 4.02, "symmetry_number": 1}, "BH2N(C(CH3)(NCH(CH3)2))(CH(CH3)2)": {"spin": "singlet", "reacting_bonds": ["B–N 1.60 Å, order 0.81; summed over that group's 2 donor atoms, 1.62"], "charges_e": ["B +0.02"], "dipole_D": 3.83, "symmetry_number": 2}}, "reaction_enthalpy_at_298_K_kJ_mol": {"ωB97M-V": 7.3, "PW6B95-D3(BJ)": -3.4, "PBE0-D3(BJ)": -7.9, "r²SCAN-D4": 4.3, "range": "15.2 kJ/mol, of values near zero", "signs": "differ"}, "of_which_zero_point_kJ_mol": 4.7, "reaction_entropy_at_298_K_J_mol_K": 50.2, "ωB97M-V_reaction_free_energy_at_1_bar_kJ_mol": {"100 °C": -12.2, "200 °C": -18.3, "300 °C": -24.5, "400 °C": -30.9}, "paths": [{"whole_spin": "quartet", "tries": 248, "path": "The lowest that one search found, which DFT didn't confirm whole, so it has no rate. A lower one may exist.", "another_search": "Those tries were in two searches, of which the other gave a path that DFT didn't confirm whole.", "stages": [{"no_barrier": "On the potential the free reactants can fall together into an intermediate with both the old and the new bonds with no barrier. ωB97X-D3(BJ) single points at 18 places on that approach, from +9 to -232 kJ/mol over those molecules in their lowest spins, show none over 4 kJ/mol, though one between two of them wouldn't show, and that functional and basis tend to bind more than ωB97M-V does."}, {"no_saddle_in_DFT": "The potential has one between an intermediate with both the old and the new bonds and the products' complex. Its run crashed, or ran out of time or memory."}], "lowest_complexes_found": [{"what": "an intermediate with both the old and the new bonds", "enthalpy_over_the_free_reactants_at_298_K_kJ_mol": {"ωB97M-V": -215.5, "PW6B95-D3(BJ)": -223.4, "PBE0-D3(BJ)": -230.3, "r²SCAN-D4": -228.8, "range": "14.8 kJ/mol, 7% of their mean size", "signs": "agree"}, "entropy_at_298_K_J_mol_K": -192.5, "parting": ["Co–N 2.01 Å, order 0.53", "B–H 1.27 Å, order 0.70"], "forming": ["Co–H 1.83 Å, order 0.30", "B–N 1.54 Å, order 0.84"], "other_bonds_between_the_two": ["Co–B 2.20 Å, order 0.36", "Co–H 1.86 Å, order 0.28"], "charge_on_the_first_reactants_atoms_e": 0.23, "spin_on_them": 2.89}]}], "notes_on_the_results": {"doubts": ["At 100 °C and 1 bar a complex's free energy in ωB97M-V is 132 kJ/mol under both the free reactants' and the products'. So once collisions have cooled it the pair can be held there."]}, "run_times": ["search over shapes, conformers and spins, with the learned potential OrbMol-v2, 3 runs (29 to 55 atoms): 193 to 891 s each on 16 vCPUs (AMD EPYC).", "a molecule's relaxations in PySCF, with no result as it passed its time limit: 60,004 s on 32 vCPUs (AMD EPYC).", "ωB97X-D3(BJ) relaxations and vibrations, and single points in four functionals, in PySCF (55 atoms): 43,098 s on 60 vCPUs (AMD EPYC).", "search over shapes, conformers and spins, with the learned potential OrbMol-v2 (4 atoms): 12 s on 4 vCPUs (AMD EPYC).", "ωB97X-D3(BJ) relaxations and vibrations, and single points in four functionals, in PySCF (4 atoms): 14 s on 4 vCPUs (AMD EPYC).", "ωB97X-D3(BJ) relaxations and vibrations, and single points in four functionals, in PySCF (29 atoms): 7,600 s on 16 vCPUs (AMD EPYC).", "ωB97X-D3(BJ) relaxations and vibrations, and single points in four functionals, in PySCF (30 atoms): 3,156 s on 8 vCPUs (AMD EPYC).", "search for a reaction's path, with the learned potential OrbMol-v2 (59 atoms): 4,989 s on 16 vCPUs (Intel Xeon).", "a saddle search in PySCF, with no result as it passed its time limit, 3 runs: 60,004 s each on 32 vCPUs (AMD EPYC).", "a complex's relaxation in PySCF, with no result as it passed its time limit, 2 runs: 60,004 s each on 32 vCPUs (AMD EPYC).", "ωB97X-D3(BJ) relaxation of a complex, its vibrations, and single points in four functionals, in PySCF (59 atoms): 37,720 s on 60 vCPUs (Intel Xeon).", "search for a reaction's path, with the learned potential OrbMol-v2 (59 atoms): 6,172 s on 32 vCPUs (AMD EPYC).", "ωB97X-D3(BJ) single points along a path, in PySCF (59 atoms): 20,448 s on 32 vCPUs (AMD EPYC)."]}